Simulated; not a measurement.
{"material": "P6₃/mmc MoS₂(0001) on P4/nmm BiOF(001)", "family": "junctions of semiconductors and insulators", "design": {"substrate": "BiOF", "film": "MoS2", "fit": 1}, "method": "One abrupt interface between two stoichiometric slabs in vacuum, at 0 K, with the film strained to the substrate. Indices are on the axes of each space group's standard setting. Each crystal was relaxed beforehand in r²SCAN+rVV10 in VASP. The learned potential PET-MAD ranked its faces and endings, and with D3 chose the arrangement, and but for magnetic metals and some other magnets set the film's thinning and inner displacements and each slab's far face, which DFT holds as they are. r²SCAN+rVV10 in our DFT code (PAW, 480 eV, dipole correction) relaxed up to 6 Å on each side of the interface, and the same atoms of each slab alone, for up to three pairs of endings. The values are those of the pair with the highest work of separation less the cost of its two cuts, which is the potential's less what the bare slabs gain in DFT. Band edges are those of the unstrained bulk crystals in HSE06, plus any spin–orbit shift, lined up by the atoms' potentials in each slab's middle, and followed to the interface along any field there. The spin–orbit shifts of BiOF are HSE06's own, on that build. They're how far the whole zone's edges move, against the mean potential, when the coupling is turned on. The spin–orbit shifts of MoS₂ are from r²SCAN in VASP.", "check_against_measurements": {"summary": "The valence offsets were compared with published measurements on 103 pairs, whatever face was measured, and the conduction offsets on 40, many of them derived from measured gaps. They were 0.91 and 0.93 eV off (root mean square). Half of the valence offsets were within 0.38 eV, but 19 missed by over 1 eV, and the worst by 3.9 eV. Sorted afterwards, those with a face that is said to be made neutral by a partly filled plane, or with a warning of a field, did no better than predicting no change, and those with a gap of over 6 eV were about 1.2 eV off. The work and the dipole are unchecked. About a fifth of the library was added after this comparison: most of its magnets, ordered alloys and semimetals, every crystal of over 24 atoms, and those with Pr, Nd or a noble gas.", "properties": {"valence offset": {"bar": "missed, with a mean error in a change of 0.92 eV, against a bar of 0.35 and 1.76 for predicting no change", "least_change_taken_as_resolved": "0.95 eV"}, "conduction offset": {"bar": "missed, with a mean error in a change of 0.70 eV, against a bar of 0.35 and 1.42 for predicting no change", "least_change_taken_as_resolved": "0.95 eV"}}}, "warnings": ["Nothing tests how far the two crystals would react in time, or whether this interface could be grown. Other faces, endings or oxygen contents can give very different values."], "caution": "Some of these results are doubtful; see the notes after them.", "substrate": {"formula": "BiOF", "space_group": "P4/nmm", "lattice_lengths_A": [3.729, 3.729, 6.179], "face": "(001)", "cells_in_the_ending": 1, "outer_planes_before_relaxing": "F, Bi at 0.8 Å, O₂ at 2.1 Å", "on_the_relaxed_bare_face": "each element's outermost atom lies at a depth of 0.0 Å for F, 0.8 Å for Bi and 2.1 Å for O", "hse06_gap_eV": 4.09, "r2scan_rvv10_gap_without_spin_orbit_coupling_eV": 3.78, "spin_orbit_coupling_included": true, "bare_ionisation_energy_eV": 7.48, "bare_electron_affinity_eV": 3.39}, "film": {"formula": "MoS2", "space_group": "P6_3/mmc", "lattice_lengths_A": [3.175, 3.175, 12.402], "face": "(0001)", "cells_in_the_ending": 1, "outer_planes_before_relaxing": "S, Mo at 1.6 Å", "on_the_relaxed_bare_face": "each element's outermost atom lies at a depth of 0.0 Å for S and 1.6 Å for Mo", "note": "The lattice lengths are the unstrained crystal's, and the bare levels the strained film's.", "hse06_gap_eV": 1.45, "r2scan_rvv10_gap_without_spin_orbit_coupling_eV": 1.01, "spin_orbit_coupling_included": true, "bare_ionisation_energy_eV": 5.62, "bare_electron_affinity_eV": 4.17}, "fit": "5 cells of MoS₂(0001) on 3 of BiOF(001), with [1-100] along [110], in 41.7 Å² and 114 atoms; the film is strained by −0.3% and −4.1% in the plane and +1.6% along its normal", "values": {"valence_offset_eV": 1.8, "conduction_offset_eV": -0.83, "work_of_separation_J_per_m2": 0.39, "shortest_distance_across_A": 3.1, "interface_dipole_eV": -0.06, "alignment": "straddling (type I), with the lower conduction edge in MoS₂ and the higher valence edge in MoS₂"}, "standard_errors": {}, "definitions": {"valence_offset_eV": "The film's valence edge less the substrate's.", "conduction_offset_eV": "The film's conduction edge less the substrate's.", "work_of_separation_J_per_m2": "The energy to part the interface into two relaxed slabs, with the film still strained.", "shortest_distance_across_A": "The shortest distance between an atom of the substrate and one of the film.", "interface_dipole_eV": "How far joining raises the film's levels against the substrate's, from where a common vacuum level puts them."}, "search": ["the learned potential PET-MAD, with D3's dispersion, relaxed 32 placings, and has a work of separation of 0.34 J/m² for this one", "BiOF ends, before relaxing and in one cell of its face, in F, Bi at 0.8 Å, O₂ at 2.1 Å", "MoS₂ ends, before relaxing and in one cell of its face, in S, Mo at 1.6 Å"], "other_endings": [], "bonding": "shortest distance across 3.10 Å (S–F, the film's atom first); contacts within 1.17 times their covalent radii and 0.7 Å of both atoms' shortest: none", "structure": {"cell_A": [[3.729, 3.729, 0.0], [-7.458, 3.729, 0.0], [0.0, 0.0, 56.0]], "symbols": "F Bi O O Bi F F Bi O O Bi F F Bi O O Bi F F Bi O O Bi F F Bi O O Bi F F Bi O O Bi F F Bi O O Bi F F Bi O O Bi F F Bi O O Bi F S Mo S S Mo S S Mo S S Mo S S Mo S S Mo S S Mo S S Mo S S Mo S S Mo S S Mo S S Mo S S Mo S S Mo S S Mo S S Mo S S Mo S S Mo S S Mo S S Mo S", "substrate_atoms": 54, "positions_from_the_learned_potential_A": [[-1.73, 3.9, 7.43], [-3.83, 5.47, 8.26], [-3.74, 3.71, 9.56], [-1.88, 5.58, 9.56], [-1.91, 3.67, 10.85], [-3.68, 5.67, 11.73], [-1.86, 3.73, 13.61], [-3.73, 5.59, 14.46], [-3.73, 3.73, 15.75], [-1.86, 5.59, 15.75], [-1.86, 3.73, 17.05], [-3.73, 5.59, 17.9], [-1.74, 3.78, 19.79], [-3.71, 5.66, 20.65], [-3.77, 3.73, 21.91], [-1.9, 5.59, 21.96], [-2.02, 3.7, 23.26], [-3.87, 5.37, 24.03], [-5.46, 3.9, 7.43], [-0.1, 1.75, 8.26], [-3.74, 7.44, 9.56], [1.84, 1.85, 9.56], [-5.64, 3.67, 10.85], [0.05, 1.94, 11.73], [-5.59, 3.73, 13.61], [0.0, 1.86, 14.46], [0.0, 0.0, 15.75], [-5.59, 5.59, 15.75], [-5.59, 3.73, 17.05], [0.0, 1.86, 17.9], [-5.71, 3.59, 19.78], [-0.09, 1.85, 20.66], [3.7, 3.74, 21.96], [1.85, 1.87, 21.92], [-5.59, 3.81, 23.25], [0.26, 1.93, 24.04], [2.0, 3.9, 7.43], [-0.1, 5.47, 8.26], [-0.02, 3.71, 9.56], [-1.88, 1.85, 9.56], [1.82, 3.67, 10.85], [-3.68, 1.94, 11.73], [1.86, 3.73, 13.61], [-3.73, 1.86, 14.46], [0.0, 3.73, 15.75], [-1.86, 1.86, 15.75], [1.86, 3.73, 17.05], [-3.73, 1.86, 17.9], [1.98, 3.83, 19.78], [-0.08, 5.56, 20.67], [-0.01, 3.74, 21.97], [-1.88, 1.88, 21.96], [1.77, 3.68, 23.24], [-3.59, 2.06, 24.03], [0.08, 2.75, 48.57], [1.81, 2.25, 46.99], [0.08, 2.75, 45.42], [1.78, 2.23, 42.38], [0.05, 2.73, 40.8], [1.78, 2.23, 39.22], [0.05, 2.73, 36.08], [1.78, 2.22, 34.5], [0.05, 2.73, 32.92], [1.74, 2.18, 29.92], [0.01, 2.68, 28.34], [1.75, 2.18, 26.76], [-2.16, 4.99, 48.57], [-0.43, 4.48, 46.99], [-2.16, 4.99, 45.42], [-0.45, 4.46, 42.38], [-2.19, 4.97, 40.8], [-0.45, 4.46, 39.22], [-2.19, 4.96, 36.08], [-0.46, 4.46, 34.5], [-2.19, 4.96, 32.92], [-0.5, 4.42, 29.92], [-2.22, 4.92, 28.34], [-0.49, 4.41, 26.76], [-2.91, 2.01, 48.57], [-1.18, 1.5, 46.99], [-2.91, 2.01, 45.42], [-1.2, 1.48, 42.38], [-2.93, 1.98, 40.8], [-1.2, 1.48, 39.22], [-2.94, 1.98, 36.08], [-1.2, 1.48, 34.5], [-2.94, 1.98, 32.92], [-1.24, 1.44, 29.92], [-2.97, 1.94, 28.34], [-1.24, 1.44, 26.76], [3.06, 3.5, 48.57], [-2.67, 6.72, 46.99], [3.06, 3.5, 45.42], [-2.69, 6.7, 42.38], [3.04, 3.48, 40.8], [-2.69, 6.7, 39.22], [3.03, 3.47, 36.08], [-2.69, 6.7, 34.5], [3.03, 3.47, 32.92], [-2.73, 6.66, 29.92], [3.0, 3.43, 28.34], [-2.73, 6.66, 26.76], [-5.15, 4.24, 48.57], [-3.41, 3.74, 46.99], [-5.14, 4.25, 45.42], [-3.44, 3.72, 42.38], [-5.17, 4.22, 40.8], [-3.44, 3.72, 39.22], [-5.17, 4.22, 36.08], [-3.44, 3.71, 34.5], [-5.17, 4.22, 32.92], [-3.48, 3.67, 29.92], [-5.21, 4.18, 28.34], [-3.47, 3.67, 26.76]], "relaxed_positions_A": [[-1.73, 3.9, 7.43], [-3.83, 5.47, 8.26], [-3.74, 3.71, 9.56], [-1.88, 5.58, 9.56], [-1.91, 3.67, 10.85], [-3.68, 5.67, 11.73], [-1.86, 3.73, 13.61], [-3.73, 5.59, 14.46], [-3.73, 3.73, 15.75], [-1.86, 5.59, 15.75], [-1.86, 3.73, 17.05], [-3.73, 5.59, 17.9], [-1.78, 3.79, 19.78], [-3.71, 5.65, 20.65], [-3.76, 3.73, 21.92], [-1.89, 5.6, 21.96], [-1.97, 3.71, 23.24], [-3.87, 5.41, 24.02], [-5.46, 3.9, 7.43], [-0.1, 1.75, 8.26], [-3.74, 7.44, 9.56], [1.84, 1.85, 9.56], [-5.64, 3.67, 10.85], [0.05, 1.94, 11.73], [-5.59, 3.73, 13.61], [0.0, 1.86, 14.46], [0.0, 0.0, 15.75], [-5.59, 5.59, 15.75], [-5.59, 3.73, 17.05], [0.0, 1.86, 17.9], [-5.69, 3.63, 19.79], [-0.06, 1.86, 20.65], [3.7, 3.74, 21.95], [1.85, 1.88, 21.93], [-5.59, 3.81, 23.24], [0.2, 1.96, 24.01], [2.0, 3.9, 7.43], [-0.1, 5.47, 8.26], [-0.02, 3.71, 9.56], [-1.88, 1.85, 9.56], [1.82, 3.67, 10.85], [-3.68, 1.94, 11.73], [1.86, 3.73, 13.61], [-3.73, 1.86, 14.46], [0.0, 3.73, 15.75], [-1.86, 1.86, 15.75], [1.86, 3.73, 17.05], [-3.73, 1.86, 17.9], [1.95, 3.8, 19.79], [-0.06, 5.58, 20.65], [0.0, 3.75, 21.95], [-1.87, 1.9, 21.94], [1.78, 3.71, 23.23], [-3.56, 2.01, 24.02], [0.05, 2.72, 48.65], [1.78, 2.21, 47.08], [0.05, 2.72, 45.5], [1.76, 2.19, 42.46], [0.03, 2.7, 40.88], [1.76, 2.19, 39.31], [0.02, 2.7, 36.16], [1.75, 2.19, 34.58], [0.02, 2.7, 33.01], [1.75, 2.17, 29.89], [0.01, 2.68, 28.32], [1.75, 2.18, 26.74], [-2.19, 4.96, 48.65], [-0.46, 4.45, 47.08], [-2.19, 4.96, 45.5], [-0.48, 4.43, 42.46], [-2.21, 4.94, 40.88], [-0.48, 4.43, 39.31], [-2.22, 4.93, 36.16], [-0.48, 4.43, 34.58], [-2.21, 4.93, 33.01], [-0.49, 4.41, 29.9], [-2.22, 4.92, 28.32], [-0.49, 4.4, 26.74], [-2.93, 1.97, 48.65], [-1.2, 1.47, 47.08], [-2.93, 1.98, 45.5], [-1.22, 1.45, 42.46], [-2.96, 1.95, 40.88], [-1.23, 1.45, 39.31], [-2.96, 1.95, 36.16], [-1.23, 1.44, 34.58], [-2.96, 1.95, 33.01], [-1.24, 1.43, 29.9], [-2.97, 1.93, 28.32], [-1.25, 1.43, 26.74], [3.03, 3.47, 48.65], [-2.69, 6.69, 47.08], [3.03, 3.47, 45.5], [-2.72, 6.67, 42.46], [3.01, 3.44, 40.88], [-2.72, 6.67, 39.31], [3.01, 3.44, 36.16], [-2.72, 6.66, 34.58], [3.01, 3.44, 33.01], [-2.73, 6.65, 29.89], [3.0, 3.43, 28.32], [-2.73, 6.65, 26.74], [-5.17, 4.21, 48.65], [-3.44, 3.71, 47.08], [-5.17, 4.21, 45.5], [-3.46, 3.69, 42.46], [-5.19, 4.19, 40.88], [-3.46, 3.68, 39.31], [-5.2, 4.19, 36.16], [-3.47, 3.68, 34.58], [-5.2, 4.19, 33.01], [-3.47, 3.67, 29.89], [-5.2, 4.17, 28.32], [-3.47, 3.66, 26.74]], "largest_force_eV_per_A": 0.065}, "notes_on_the_results": {"warnings": ["The comparison with measurements had no search of the whole zone, and took every spin–orbit shift from r²SCAN, so it doesn't test how the edges of BiOF are found here."]}, "run_times": ["structure search with the learned potential PET-MAD and D3 (114 atoms): 266 s on 16 vCPUs (AMD EPYC).", "r²SCAN+rVV10 potentials and edges of a bulk crystal in our DFT code, 2 runs (6 atoms): 4 to 5 s each on 16 vCPUs (AMD EPYC, Intel Xeon).", "HSE06 band edges of a bulk crystal in our DFT code, 2 runs (6 atoms): 6 s each on 16 vCPUs (AMD EPYC).", "r²SCAN+rVV10 relaxation of a slab in our DFT code, 3 runs (54 to 114 atoms): 27 to 363 s each on 16 vCPUs (AMD EPYC, Intel Xeon).", "r²SCAN+rVV10 single point of a slab in our DFT code, 3 runs (54 to 114 atoms): 36 to 261 s each on 16 vCPUs (Intel Xeon).", "HSE06 band edges of BiOF, at listed points and over the zone, in our DFT code (6 atoms): 12 s on 16 vCPUs (AMD EPYC).", "HSE06 band edges of BiOF over the zone, without and with spin–orbit coupling, each started from r²SCAN, in our DFT code (6 atoms): 38 s on 16 vCPUs (Intel Xeon).", "HSE06 band edges of MoS₂, at listed points and over the zone, in our DFT code (6 atoms): 10 s on 16 vCPUs (AMD EPYC)."]}